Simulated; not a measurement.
{"formula": "SrPt2AlSn", "space_group": "P4/nmm", "property": "orbital make-up of the electronic states", "method": {"name": "r²SCAN, with Löwdin's projections of the states", "program": "our DFT code", "known_error": "In our tests on 61 crystals, our DFT code and VASP agreed within 0.05 eV on a centre and 1 point on a share nine times in ten, but another choice of orbitals often changes a share by 10 to 60% of itself, and typically moves a centre by 0.1 eV, or by 0.3 for an early metal's d and 0.7 for a metal's p."}, "notes": ["Our DFT code projects the states on free atoms' orbitals, made orthogonal by Löwdin's method, and our own script averages over energy, so counts and shares are approximate.", "A shell's centre is the mean energy of the middle 80% of its filled states, over all its element's atoms, and its marks are the means around their 10% and 90% points. Its count includes its share of the bonds, so a formally empty shell has one too.", "Energies are from the Fermi level, and states are counted down to −12 eV, or −17 for Al 3p, Sn 5s and Sn 5p. A shell may have gaps between its marks, so its centre is a mean and needn't be a level. Weight in a distant band can pull a mark far out, and the centre too.", "Densities of states are of both spins, and are converged to about 5%, except beside narrow peaks and in dips. Those at the Fermi level are averaged over about 0.1 eV, so beside a steep edge they take in its tail.", "The rest of the states lies in shells that aren't named, such as most elements' outer s, or in no orbital, as between the atoms. Most metals' empty p shells aren't projected on, so their neighbours' counts and shares take in part of that weight.", "The empty d shell of Sr is projected on for the shares, and not for the counts.", "The d shell of Sr is wide enough to take in part of the neighbours' states, so its weight at the Fermi level can be too high.", "These states are calculated without spin–orbit coupling, which would split Pt 5d and Sn 5p."], "caution": "The crystal's structure or ground state is in some doubt; see the notes after the results.", "values": {"filled_shells": {"Pt 5d": {"electrons_per_atom": 9.2, "centre_eV": -3.54, "lower_mark_eV": -5.0, "upper_mark_eV": -2.0}, "Al 3p": {"electrons_per_atom": 2.2, "centre_eV": -3.31, "lower_mark_eV": -6.7, "upper_mark_eV": -0.3}, "Sn 5s": {"electrons_per_atom": 1.5, "centre_eV": -7.89, "lower_mark_eV": -9.5, "upper_mark_eV": -1.9}, "Sn 5p": {"electrons_per_atom": 3.0, "centre_eV": -3.38, "lower_mark_eV": -5.6, "upper_mark_eV": -0.5}}, "states_at_the_fermi_level_per_eV_per_atom": 0.57, "mean_states_per_eV_per_atom_in_ranges_from_the_fermi_level": {"−1.5 to 0 eV": 0.43, "−0.3 to 0 eV": 0.61, "0 to 0.3 eV": 0.54, "0 to 1.5 eV": 0.42}, "shares_at_the_fermi_level_percent": {"Pt 5d": 26, "Al 3p": 25, "Sr 4d": 18, "Sn 5p": 18, "Sn 5s": 2, "the rest": 11}, "states_at_the_fermi_level_per_eV_per_atom_of_its_element": {"Sr 4d": 0.52, "Pt 5d": 0.38, "Al 3p": 0.7, "Sn 5s": 0.059, "Sn 5p": 0.51}}, "structure": {"origin_choice": 2, "cell": {"a": 4.43, "c": 10.934}, "sites": [["Sr", "2c", 0.25, 0.25, 0.2556], ["Pt", "2a", 0.75, 0.25, 0], ["Pt", "2c", 0.25, 0.25, 0.6156], ["Al", "2b", 0.75, 0.25, 0.5], ["Sn", "2c", 0.25, 0.25, 0.8644]], "relaxed_in": "r²SCAN", "starting_structure": "a guess, made by putting other elements into a known structure and scaling its cell"}, "ground_state": {"method": "r²SCAN", "program": "our DFT code", "energy_above_hull_meV_per_atom": 77, "magnetic_order": "none"}, "notes_on_the_results": {"notes": ["Within 1.5 eV of the Fermi level the density of states, per eV and atom and averaged over about 0.1 eV, is highest (0.63) at −0.30 eV. It stays above half of that from −1.43 to +1.18 eV. Within 1.5 eV of the Fermi level it is lowest (0.25) at the upper end of that range.", "The remaining notes are on the crystal's structure and ground state.", "The crystal's relaxation moved far from the starting structure."]}, "run_times": {"this_property": ["Our DFT code, r²SCAN single point with density of states, 2 runs (10 atoms, 256 k-points, 1,350-point k-mesh for the density of states): 19 to 21 s each on 16 vCPUs (AMD EPYC).", "Of these, the runs added for the analysis of the shells (methods run: r²SCAN) used 5.6 vCPU-minutes.", "Of these, the runs added for the analysis of the Fermi level (methods run: r²SCAN) used 5.1 vCPU-minutes.", "A calculation may also rest on runs that weren't added for it."]}}